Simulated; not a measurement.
{"series": "Ordered monolayers: R–PO(OH)₂ → RPO₃H* + ½ H₂; bare NiAl(110); 2.47 molecules per nm²", "what_changes": "the tail", "about": "These values are gathered from the members' own records, and the series may have further members that aren't given here. A pair of members is compared in the methods that have both. The methods disagree on it if two put it in opposite orders, each by more than any stated margin, and it's otherwise too close to tell if one is within that margin. Signs are counted likewise. A percentage is null where the mean size is within the margin. Agreement between methods doesn't show that they're right.", "quantities": [{"quantity": "the energy of the equation, per molecule, in eV", "methods_and_checks": ["Plane-wave PAW DFT in VASP 6.6.1, at 0 K with no vibrations. rev-vdW-DF2 relaxed the structures, and r²SCAN+rVV10, optB88-vdW and BEEF-vdW are single points on those. These calculations missed our marks against measured monolayers, as their changes of work function are off by 69 to 87%, mostly too negative, and their energies are unchecked. A second, harder search of 55 random layers found a packing over 0.1 eV lower for 3 of them, by up to 0.3 eV (16%). It moved their changes of work function, which depend strongly on the packing, by about 0.14 eV (12%) on average, and by up to 1.6 eV."], "members": [{"member": "R = 1H,1H,2H,2H-perfluorohexyl", "rev-vdW-DF2": -2.59, "r²SCAN+rVV10": -2.71, "optB88-vdW": -2.98, "BEEF-vdW": -2.45}, {"member": "R = 1H,1H,2H,2H-perfluorodecyl", "rev-vdW-DF2": -2.86, "r²SCAN+rVV10": -3.06, "optB88-vdW": -3.46, "BEEF-vdW": -2.74}], "agreement": {"margin": 0.1, "all methods": {"on_each_member's_sign": {"agree": 2, "disagree": 0}, "on_each_pair's_order": {"agree": 1, "disagree": 0}}, "r²SCAN+rVV10 against rev-vdW-DF2": {"on_each_member's_sign": {"agree": 2, "disagree": 0}, "on_each_pair's_order": {"agree": 1, "disagree": 0}, "mean_difference": -0.16, "mean_absolute_difference_as_percent_of_the_mean_size": 5.9, "mean_absolute_difference_in_changes_between_members_as_percent_of_their_mean_size": 29.6}, "optB88-vdW against rev-vdW-DF2": {"on_each_member's_sign": {"agree": 2, "disagree": 0}, "on_each_pair's_order": {"agree": 1, "disagree": 0}, "mean_difference": -0.495, "mean_absolute_difference_as_percent_of_the_mean_size": 18.2, "mean_absolute_difference_in_changes_between_members_as_percent_of_their_mean_size": 77.8}, "BEEF-vdW against rev-vdW-DF2": {"on_each_member's_sign": {"agree": 2, "disagree": 0}, "on_each_pair's_order": {"agree": 1, "disagree": 0}, "mean_difference": 0.13, "mean_absolute_difference_as_percent_of_the_mean_size": 4.8, "mean_absolute_difference_in_changes_between_members_as_percent_of_their_mean_size": 7.4}}}, {"quantity": "the change of work function, in eV", "methods_and_checks": ["Plane-wave PAW DFT in VASP 6.6.1, at 0 K with no vibrations. rev-vdW-DF2 relaxed the structures, and r²SCAN+rVV10, optB88-vdW and BEEF-vdW are single points on those. These calculations missed our marks against measured monolayers, as their changes of work function are off by 69 to 87%, mostly too negative, and their energies are unchecked. A second, harder search of 55 random layers found a packing over 0.1 eV lower for 3 of them, by up to 0.3 eV (16%). It moved their changes of work function, which depend strongly on the packing, by about 0.14 eV (12%) on average, and by up to 1.6 eV."], "members": [{"member": "R = 1H,1H,2H,2H-perfluorohexyl", "rev-vdW-DF2": -0.79, "r²SCAN+rVV10": -0.87, "optB88-vdW": -0.77, "BEEF-vdW": -0.73}, {"member": "R = 1H,1H,2H,2H-perfluorodecyl", "rev-vdW-DF2": -0.26, "r²SCAN+rVV10": -0.34, "optB88-vdW": -0.25, "BEEF-vdW": -0.2}], "agreement": {"margin": 0.3, "all methods": {"on_each_member's_sign": {"agree": 1, "disagree": 0, "too_close_to_tell": 1}, "on_each_pair's_order": {"agree": 1, "disagree": 0}}, "r²SCAN+rVV10 against rev-vdW-DF2": {"on_each_member's_sign": {"agree": 1, "disagree": 0, "too_close_to_tell": 1}, "on_each_pair's_order": {"agree": 1, "disagree": 0}, "mean_difference": -0.08, "mean_absolute_difference_as_percent_of_the_mean_size": 15.2, "mean_absolute_difference_in_changes_between_members_as_percent_of_their_mean_size": 0.0}, "optB88-vdW against rev-vdW-DF2": {"on_each_member's_sign": {"agree": 1, "disagree": 0, "too_close_to_tell": 1}, "on_each_pair's_order": {"agree": 1, "disagree": 0}, "mean_difference": 0.015, "mean_absolute_difference_as_percent_of_the_mean_size": 2.9, "mean_absolute_difference_in_changes_between_members_as_percent_of_their_mean_size": 1.9}, "BEEF-vdW against rev-vdW-DF2": {"on_each_member's_sign": {"agree": 1, "disagree": 0, "too_close_to_tell": 1}, "on_each_pair's_order": {"agree": 1, "disagree": 0}, "mean_difference": 0.06, "mean_absolute_difference_as_percent_of_the_mean_size": 11.4, "mean_absolute_difference_in_changes_between_members_as_percent_of_their_mean_size": 0.0}}}]}